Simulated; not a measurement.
{"series": "On bare hexagonal La₂O₃(0001), MCl₄ converts the oxide: one La atom leaves with Cl ligands, and the rest of the reagent stays", "what_changes": "the central atom M", "about": "These values are gathered from the members' own records, and the series may have further members that aren't given here. A pair of members is compared in the methods that have both. The methods disagree on it if two put it in opposite orders, each by more than any stated margin, and it's otherwise too close to tell if one is within that margin. Signs are counted likewise. A percentage is null where the mean size is within the margin. Agreement between methods doesn't show that they're right.", "quantities": [{"quantity": "the energy of the conversion, in eV", "methods_and_checks": ["A model of a step in thermal atomic layer etching. Materials and reagents are varied systematically, so this pair needn't be a known or workable etch. Each value is the energy of its equation's right side less the left, so a large positive one is a very unfavourable step. What isn't in square brackets is a gas. Each gas is the one written molecule, though some would condense or form dimers, as those of Al and Ga do strongly. A conversion counts from the free reagent and the bare surface, so it includes the binding of all that stays. The merely adsorbed reagent may lie far lower, so a negative value doesn't show that the oxide is etched. Plane-wave PAW DFT, with no zero-point terms. Learned potentials proposed the structures, r²SCAN+rVV10 converged them, and any other method is a single point on those. RPBE has no dispersion term, so can put a state that dispersion binds, as it does a large adsorbed molecule, far too high. This sort of step hasn't been checked against measurements on surfaces. With two or more ligands on the atom, one search alone can miss a far lower form. "], "members": [{"member": "Hf", "note": "[surface] + HfCl₄ → [converted surface, 1 Cl] + LaCl₃.", "r²SCAN+rVV10": -0.73, "HSE06-D3(BJ)": -0.71, "rev-vdW-DF2": -0.45, "RPBE": -0.47, "ωB97M-V": -0.76}, {"member": "Si", "note": "[surface] + SiCl₄ → [converted surface, 1 Cl] + LaCl₃. In the converted surface, 1 of the surface's own O has changed site. That state's energy includes this, on which the methods can differ much.", "r²SCAN+rVV10": -1.33, "HSE06-D3(BJ)": -1.34, "rev-vdW-DF2": -1.03, "RPBE": -1.4, "ωB97M-V": -1.28}, {"member": "Sn", "note": "[surface] + SnCl₄ → [converted surface, 1 Cl] + LaCl₃.", "r²SCAN+rVV10": 0.48, "HSE06-D3(BJ)": 0.61, "rev-vdW-DF2": 0.74, "RPBE": 0.67, "ωB97M-V": 0.58}, {"member": "Ti", "note": "[surface] + TiCl₄ → [converted surface, 1 Cl] + LaCl₃.", "r²SCAN+rVV10": -0.64, "HSE06-D3(BJ)": -0.75, "rev-vdW-DF2": -0.38, "RPBE": -0.65, "ωB97M-V": -0.73}], "agreement": {"margin": 0.03, "all methods but RPBE": {"on_each_member's_sign": {"agree": 4, "disagree": 0}, "on_each_pair's_order": {"agree": 5, "disagree": 1}}, "all methods": {"on_each_member's_sign": {"agree": 4, "disagree": 0}, "on_each_pair's_order": {"agree": 5, "disagree": 1}}, "HSE06-D3(BJ) against r²SCAN+rVV10": {"on_each_member's_sign": {"agree": 4, "disagree": 0}, "on_each_pair's_order": {"agree": 5, "disagree": 1}, "mean_difference": 0.0075, "mean_absolute_difference_as_percent_of_the_mean_size": 8.5, "mean_absolute_difference_in_changes_between_members_as_percent_of_their_mean_size": 13.6}, "rev-vdW-DF2 against r²SCAN+rVV10": {"on_each_member's_sign": {"agree": 4, "disagree": 0}, "on_each_pair's_order": {"agree": 6, "disagree": 0}, "mean_difference": 0.275, "mean_absolute_difference_as_percent_of_the_mean_size": 34.6, "mean_absolute_difference_in_changes_between_members_as_percent_of_their_mean_size": 2.5}, "ωB97M-V against r²SCAN+rVV10": {"on_each_member's_sign": {"agree": 4, "disagree": 0}, "on_each_pair's_order": {"agree": 5, "disagree": 0, "too_close_to_tell": 1}, "mean_difference": 0.0075, "mean_absolute_difference_as_percent_of_the_mean_size": 8.5, "mean_absolute_difference_in_changes_between_members_as_percent_of_their_mean_size": 11.8}, "RPBE against r²SCAN+rVV10": {"on_each_member's_sign": {"agree": 4, "disagree": 0}, "on_each_pair's_order": {"agree": 5, "disagree": 1}, "mean_difference": 0.0925, "mean_absolute_difference_as_percent_of_the_mean_size": 16.7, "mean_absolute_difference_in_changes_between_members_as_percent_of_their_mean_size": 21.6}}}]}